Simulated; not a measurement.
{"formula": "Gd6RuCl10", "space_group": "P-1", "property": "magnetic ground state among collinear orders", "method": {"name": "r²SCAN+rVV10", "program": "dft", "known_error": "On compounds whose moments are Gd's in our tests, it told rightly whether a magnet has a net moment or is an antiferromagnet in 74 of 88, and gave a net moment to 14 of the 68 antiferromagnets. Its competing phases and elements may have used any of our builds. Put on one zero, their energies agreed within 0.13 meV per atom in nine of ten, but about one magnetic run in fifty ended in another state."}, "notes": ["The moments are spins alone, and a site's is that within a sphere whose radius is about 0.4 of its atom's shortest bond. That holds only a third to three quarters of a 4d or 5d ion's spin.", "A label such as Gd1 counts that element's sites, in the structure's order.", "Without a U, the gap in r²SCAN+rVV10 of a compound with moments on an open d shell can be several times too narrow."], "caution": "Some of these results are doubtful; see the notes after them.", "values": {"magnetic_order": "antiferromagnetic", "kind_of_order_is_decided_in_this_method": true, "net_moment_μB_per_formula_unit": 0.0, "site_moments_μB": {"Gd1": [7.04, -7.04], "Gd2": [7.04, -7.04], "Gd3": [7.06, -7.06], "Ru": [0.34, -0.34]}, "list_of_orders": [{"order": "the ground state's order (spins opposed in all of the Ru–Ru pairs at 7.12 Å, all of the Gd2–Gd2 pairs at 4.23 Å, all of the Gd1–Gd1 pairs at 4.31 Å and all of the Gd2–Ru pairs at 2.62 Å)", "energy_meV_per_magnetic_atom": -4.7}, {"order": "spins opposed in all of the Ru–Ru pairs at 7.12 Å, none of the Gd2–Gd2 pairs at 4.23 Å, all of the Gd1–Gd1 pairs at 4.31 Å and all of the Gd2–Ru pairs at 2.62 Å", "energy_meV_per_magnetic_atom": -3.8}, {"order": "spins opposed in all of the Ru–Ru pairs at 7.12 Å, all of the Gd2–Gd2 pairs at 4.23 Å, none of the Gd1–Gd1 pairs at 4.31 Å and all of the Gd2–Ru pairs at 2.62 Å", "energy_meV_per_magnetic_atom": -2.9}, {"order": "Gd opposed to Ru (spins opposed in none of the Ru–Ru pairs at 7.12 Å, none of the Gd2–Gd2 pairs at 4.23 Å, none of the Gd1–Gd1 pairs at 4.31 Å and all of the Gd2–Ru pairs at 2.62 Å)", "energy_meV_per_magnetic_atom": 0}]}, "structure": {"cell": {"a": 7.119, "b": 8.821, "c": 8.771, "alpha": 110.85, "beta": 97.15, "gamma": 107.79}, "sites": [["Gd", "2i", 0.0168, 0.6829, 0.889], ["Gd", "2i", 0.1357, 0.0492, 0.7503], ["Gd", "2i", 0.3899, 0.1577, 0.2052], ["Ru", "1a", 0, 0, 0], ["Cl", "2i", 0.0993, 0.3727, 0.8362], ["Cl", "2i", 0.1852, 0.7276, 0.6297], ["Cl", "2i", 0.2585, 0.0763, 0.4587], ["Cl", "2i", 0.3819, 0.4794, 0.2892], ["Cl", "2i", 0.4447, 0.8238, 0.0756]], "relaxed_in": "r²SCAN+rVV10", "starting_structure": "a guess, made by putting other elements into another crystal's structure, and relaxing or resizing it with learned potentials"}, "ground_state": {"method": "r²SCAN+rVV10", "program": "dft", "energy_above_hull_meV_per_atom": 0}, "notes_on_the_results": {"notes": ["By their coarse meshes of k-points, the list's energies can be several meV off.", "Spins are parallel out to 3.92 Å, and opposed in all of the Gd2–Gd2 pairs at 4.23 Å and in all of the Gd1–Gd1 pairs at 4.29 Å.", "This is the lowest state found from 43 collinear starts. The list's distances and energies, per Gd, are from rougher runs with fewer k-points, on the structure relaxed from parallel spins. With the two compared states relaxed and with the full k-points, this state lies 5.3 meV per Gd below the state that parallel spins led to. Some spins of a parallel start turned over by themselves, so there is no relaxed parallel state to compare with. The list leaves out further states, from −2.7 up.", "The ground state leaves out spin–orbit coupling, which is strong on Ru, and can change or remove the moments, and with them the order and any gap."]}}